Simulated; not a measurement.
{"series": "Defects on a site of Si in zircon-type HfSiO4, at the charge -1", "what_changes": "the guest", "about": "These values are gathered from the members' own records, and the series may have further members that aren't given here. A pair of members is compared in the methods that have both. The methods disagree on it if two put it in opposite orders, each by more than any stated margin, and it's otherwise too close to tell if one is within that margin. Signs are counted likewise. A percentage is null where the mean size is within the margin. Agreement between methods doesn't show that they're right.", "quantities": [{"quantity": "the relaxation volume with the Fermi level tied to the valence band's edge, in Å³", "methods_and_checks": ["Plane-wave PAW DFT, from supercells' stresses, with each method on its own lattice. Against measurements, and as a share of their mean size, HSE06 missed the volumes of 12 dopants in Si, Ge, GaAs and diamond by 20% on average, the pressure shifts of 16 levels in Si, Ge, GaAs and InP by 19%, and the traceless dipoles of 6 defects in Si and diamond by 26%, with every clear sign right. Most of those levels' shifts are largely the band's own. No other host was checked, and so no oxide or nitride."], "members": [{"member": "Al on a site of Si", "HSE06": 5.1, "DD-r²SCAN": 5.1, "r²SCAN": 5.1}, {"member": "B on a site of Si", "HSE06": -6.3, "DD-r²SCAN": -6.2, "r²SCAN": -6.3, "HSEsol": -6.4}, {"member": "P on a site of Si", "HSE06": 5.0, "DD-r²SCAN": 4.6, "r²SCAN": 4.9}, {"member": "a vacancy of Si", "HSE06": 4.5, "DD-r²SCAN": 3.7, "r²SCAN": 3.5, "HSEsol": 3.3}], "agreement": {"margin": 0.7, "all methods": {"on_each_member's_sign": {"agree": 4, "disagree": 0}, "on_each_pair's_order": {"agree": 3, "disagree": 0, "too_close_to_tell": 3}}, "DD-r²SCAN against HSE06": {"on_each_member's_sign": {"agree": 4, "disagree": 0}, "on_each_pair's_order": {"agree": 3, "disagree": 0, "too_close_to_tell": 3}, "mean_difference": -0.275, "mean_absolute_difference_as_percent_of_the_mean_size": 6.2, "mean_absolute_difference_in_changes_between_members_as_percent_of_their_mean_size": 8.9}, "r²SCAN against HSE06": {"on_each_member's_sign": {"agree": 4, "disagree": 0}, "on_each_pair's_order": {"agree": 3, "disagree": 0, "too_close_to_tell": 3}, "mean_difference": -0.275, "mean_absolute_difference_as_percent_of_the_mean_size": 5.3, "mean_absolute_difference_in_changes_between_members_as_percent_of_their_mean_size": 8.9}, "HSEsol against HSE06": {"on_each_member's_sign": {"agree": 2, "disagree": 0}, "on_each_pair's_order": {"agree": 1, "disagree": 0}, "mean_difference": -0.65, "mean_absolute_difference_as_percent_of_the_mean_size": 12.0, "mean_absolute_difference_in_changes_between_members_as_percent_of_their_mean_size": 10.2}}}]}